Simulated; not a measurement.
{"property": "local vibrational modes of a defect", "host": "wurtzite GaN", "formula": "GaN", "defect": "F on a site of N paired with In on a site of Ga", "symbol": "F_N–In_Ga", "charge": "+2", "space_group_of_the_host": "P6_3mc", "series": ["Local modes of F on a site of N paired with another defect, in wurtzite GaN", "Local modes of F_N–In_Ga in wurtzite GaN, by charge", "Local modes of F_N–In_Ga(+2) across hosts"], "method": "Every value is calculated by DFT, and not measured, in the plane-wave PAW program VASP 6.6.1, and is in the meta-GGA r²SCAN unless it's under another method's name. The cell has 156 sites, on the lattice of r²SCAN in our DFT code, with one mean-value k-point, a cutoff of 500 eV and the PAW files F_GW_new, Ga_d_GW, In_d and N_GW_new. Its charge has a uniform background, and its forces no correction for that. Each run began with a rough one in PBEsol, from neutral atoms, whose mismatch in charge can set off a BRMIX warning there. The form and spin that it starts from were the lowest at this charge in HSE06, in a search of many sites, shapes and spins in our DFT code, on an earlier build, in which this charge is stable for some Fermi levels. That leaves out states whose carrier spreads into the host's bands. Such a search misses a lower form in about 4% of cases. r²SCAN relaxed that start, and moved the light atom (F#1) by ±0.02 Å along three axes. The other force constants began as the perfect supercell's in r²SCAN, with guessed springs for new bonds. Those that a local mode needs were then calculated, by further moves along it, until at least 95% of it lay along calculated moves. That analysis is by our own code. To compare methods, r²SCAN, the screened hybrid HSE06 and the GGAs PBEsol and RPBE were each set to relax the defect in a cell of 72 sites with one k-point, and to move one light atom there along its stiffest axis. All keep that one lattice. Each method's own would change its values. There is no dispersion term, spin–orbit coupling, temperature or zero-point expansion of the lattice.", "lab_check": "For modes of heavier atoms, r²SCAN passed a check against 45 measured lines in semiconductors, with none in an oxide. It found no mode for one. Its harmonic values of the rest were 2.0% off on average and 9% at worst, and its changes between defects in one host were 8% off, with the right sign in 269 of the 270 that were over 3%. HSE06 was about 2% off, and PBEsol and RPBE 3 to 4% too low. Over both H and heavier atoms, 45 isotope shifts were 4.6% off. Most of the measured lines were read in abstracts, reviews and tables, and no mode in a gap of the host's bands was among them.", "known_error": "Most defects' modes in such crystals differ by under 3% between this cell and a smaller one. But among those for which the smaller was given up, as here, they differed by up to 15%, and no cell larger than this one was tried. Harder PAW files at 950 eV changed 115 defects' modes by 0.5% on average and 7% at most. Moving every atom changed three defects' by at most 0.2%. A mode near a band's edge can count as local in one cell and not in another, and one can be missed if it's weakly localised, above all in a gap, or if it lies mostly on a displaced neighbour. Under 1,000 cm⁻¹ HSE06's values, which come from its forces, are now and then rough. ", "definitions": "A local mode here lies outside the perfect crystal's phonon bands (over 1% above their top, or in a gap and 2.5% clear of them), and has at least 30% of its kinetic energy on the light atoms and their neighbours. The defect's other atoms may have modes of their own, which are given apart, and only where they were calculated and lie over 2% above the bands. The point group is that of the atoms within about 3 Å of the defect, to 0.05 Å. Modes that it makes degenerate are given as one, at their mean, since the cell's shape and its k-points can split them, and can lower the point group too. Wavenumbers are harmonic unless they're called anharmonic, and are for each element's commonest isotope. Whether a mode shows in infrared absorption or Raman scattering isn't calculated. A light atom's force constants and own wavenumbers are with every other atom held, along its three principal axes, and aren't lines of a spectrum. Its quartiles are those of the wavenumbers among which its kinetic energy along that axis is shared once all atoms move. Inside the host's bands these are rough, since they rest mostly on the perfect crystal's force constants, and are no sharp lines. A small v is a vacancy.", "notes": ["A smaller cell, of 72 sites, was tried first and given up. A light atom's bond came out 1.4% off the search's."], "structure_in_r²SCAN": {"shape": "One F lies on a 4-fold site of N, with 3 Ga at 2.17 to 2.24 Å and 1 In at 2.28 Å. One In lies on a 4-fold site of Ga, with 3 N at 2.06 to 2.07 Å and 1 F at 2.28 Å. Those two atoms are 2.28 Å apart.", "point_group": "Cs", "atoms_Å": {"F#1": "0.000 0.000 0.000", "Ga#2": "-1.820 0.906 0.765", "Ga#3": "1.821 0.903 0.769", "Ga#4": "0.003 -0.147 -2.240", "In#5": "-0.001 -2.159 0.718"}, "largest_force_left_eV/Å": 0.005}, "electrons_in_r²SCAN": {"net_spin_μB": 0, "least_gap_within_one_spin_at_the_k_point_eV": 2.86, "energies_of_other_net_spins_above_it_unrelaxed_with_72_sites_and_one_k_point_eV": {"2 μB": 3.14}}, "top_of_the_host's_phonon_bands_in_r²SCAN": "742 cm⁻¹, from the force constants of a perfect cell of 156 sites. Those lack the long-range field of the longest longitudinal optical waves, which may lie higher, or in a gap. Without that field a gap among the optical bands can also close, and a mode in it then isn't listed.", "local_modes": "In r²SCAN none was found about F#1, whose motion is shared among the host's own modes, or only weakly localised.", "light_atoms_in_r²SCAN": [{"atom": "F#1", "neighbours_Å": {"Ga#2": 2.172, "Ga#3": 2.174, "Ga#4": 2.245, "In#5": 2.276}, "principal_axes": [{"axis": "-0.01 -0.96 0.28", "force_constant_eV/Å²": 6.19, "own_wavenumber_cm⁻¹": 298, "quartiles_cm⁻¹": [290, 300, 310]}, {"axis": "1.00 0.00 0.05", "force_constant_eV/Å²": 3.92, "own_wavenumber_cm⁻¹": 237, "quartiles_cm⁻¹": [210, 230, 240]}, {"axis": "-0.05 0.28 0.96", "force_constant_eV/Å²": 3.59, "own_wavenumber_cm⁻¹": 227, "quartiles_cm⁻¹": [200, 220, 230]}]}], "own_wavenumber_of_F#1_along_its_stiffest_axis": {"by_method_with_72_sites_and_one_k_point_cm⁻¹": {"r²SCAN": 300, "HSE06": 295, "PBEsol": 287, "RPBE": 300}, "methods'_range_as_%_of_their_mean": 4.5}, "bonds_by_method_with_72_sites_and_one_k_point_Å": {"mean from F#1 to Ga#2, Ga#3 and Ga#4": {"r²SCAN": 2.183, "HSE06": 2.2, "PBEsol": 2.19, "RPBE": 2.188}}, "host_crystal": {"primitive_cell_Å": ["3.1839 0.0000 0.0000", "-1.5920 2.7574 0.0000", "0.0000 0.0000 5.1846"], "supercell_matrices": {"156 sites": [[3, -1, 1], [-2, -3, 2], [1, -2, -2]], "72 sites": [[-2, 1, 1], [2, -1, 1], [3, 3, 1]]}}, "run_times": ["r²SCAN relaxation, force constants and local modes, in VASP, in the small cell (72 atoms): 1,564 s on 16 vCPUs (AMD EPYC).", "r²SCAN relaxation, force constants and local modes, in VASP, in the main cell (156 atoms): 4,996 s on 16 vCPUs (Intel Xeon).", "r²SCAN relaxation and displacements, in VASP, in the small cell (72 atoms): 1,068 s on 16 vCPUs (AMD EPYC).", "HSE06 relaxation and displacements, in VASP, in the small cell (72 atoms): 2,367 s on 32 vCPUs (Intel Xeon).", "PBEsol relaxation and displacements, in VASP, in the small cell (72 atoms): 380 s on 16 vCPUs (AMD EPYC).", "RPBE relaxation and displacements, in VASP, in the small cell (72 atoms): 416 s on 16 vCPUs (AMD EPYC).", "r²SCAN single point at another spin, in VASP, in the small cell (72 atoms): 265 s on 16 vCPUs (AMD EPYC)."]}